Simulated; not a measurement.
{"material": "P-6m2 InSe(0001) on R3m MoS₂(0001)", "family": "junctions of semiconductors and insulators", "design": {"substrate": "MoS2 R3m", "film": "InSe P-6m2", "fit": 1}, "method": "One abrupt interface between two stoichiometric slabs in vacuum, at 0 K, with the film strained to the substrate. Indices are on the axes of each space group's standard setting. Each crystal was relaxed beforehand in r²SCAN+rVV10 in VASP. The learned potential PET-MAD ranked its faces and endings, and with D3 chose the arrangement, and but for magnetic metals and some other magnets set the film's thinning and inner displacements and each slab's far face, which DFT holds as they are. r²SCAN+rVV10 in our DFT code (PAW, 480 eV, dipole correction) relaxed up to 6 Å on each side of the interface, and the same atoms of each slab alone, for up to three pairs of endings. The values are those of the pair with the highest work of separation less the cost of its two cuts, which is the potential's less what the bare slabs gain in DFT. Band edges are those of the unstrained bulk crystals in HSE06, plus any spin–orbit shift from r²SCAN in VASP, lined up by the atoms' potentials in each slab's middle, and followed to the interface along any field there.", "check_against_measurements": {"summary": "The valence offsets were compared with published measurements on 103 pairs, whatever face was measured, and the conduction offsets on 40, many of them derived from measured gaps. They were 0.91 and 0.93 eV off (root mean square). Half of the valence offsets were within 0.38 eV, but 19 missed by over 1 eV, and the worst by 3.9 eV. Sorted afterwards, those with a face that is said to be made neutral by a partly filled plane, or with a warning of a field, did no better than predicting no change, and those with a gap of over 6 eV were about 1.2 eV off. The work and the dipole are unchecked. About a fifth of the library was added after this comparison: most of its magnets, ordered alloys and semimetals, every crystal of over 24 atoms, and those with Pr, Nd or a noble gas.", "properties": {"valence offset": {"bar": "missed, with a mean error in a change of 0.92 eV, against a bar of 0.35 and 1.76 for predicting no change", "least_change_taken_as_resolved": "0.95 eV"}, "conduction offset": {"bar": "missed, with a mean error in a change of 0.70 eV, against a bar of 0.35 and 1.42 for predicting no change", "least_change_taken_as_resolved": "0.95 eV"}}}, "known_limit": "Our DFT code often warns that a k-mesh, which is shifted off Γ, lacks the crystal's symmetry. For 107 bulk crystals with that warning, the HSE06 gaps were within 0.1 eV of VASP's. Its effect on the slabs is untested.", "warnings": ["Nothing tests how far the two crystals would react in time, or whether this interface could be grown. Other faces, endings or oxygen contents can give very different values."], "substrate": {"formula": "MoS2", "space_group": "R3m", "lattice_lengths_A": [3.178, 3.178, 18.608], "face": "(0001)", "cells_in_the_ending": 1, "outer_planes_before_relaxing": "S, Mo at 1.6 Å", "on_the_relaxed_bare_face": "each element's outermost atom lies at a depth of 0.0 Å for S and 1.6 Å for Mo", "hse06_gap_eV": 1.41, "r2scan_rvv10_gap_without_spin_orbit_coupling_eV": 1.02, "spin_orbit_coupling_included": true, "bare_ionisation_energy_eV": 5.74, "bare_electron_affinity_eV": 4.33}, "film": {"formula": "InSe", "space_group": "P-6m2", "lattice_lengths_A": [4.026, 4.026, 16.891], "face": "(0001)", "cells_in_the_ending": 1, "outer_planes_before_relaxing": "Se, In at 1.3 Å", "on_the_relaxed_bare_face": "each element's outermost atom lies at a depth of 0.0 Å for Se and 1.2 Å for In", "note": "The lattice lengths are the unstrained crystal's, and the bare levels the strained film's.", "hse06_gap_eV": 1.1, "r2scan_rvv10_gap_without_spin_orbit_coupling_eV": 0.79, "spin_orbit_coupling_included": true, "bare_ionisation_energy_eV": 5.74, "bare_electron_affinity_eV": 4.64}, "fit": "4 cells of InSe(0001) on 7 of MoS₂(0001), with [11-20] along [41-50], in 61.2 Å² and 148 atoms; the film is strained by +4.4% and +4.4% in the plane and −3.2% along its normal", "values": {"valence_offset_eV": 0.04, "conduction_offset_eV": -0.26, "work_of_separation_J_per_m2": 0.24, "shortest_distance_across_A": 3.47, "interface_dipole_eV": 0.05, "alignment": "between types I and II, as the two valence edges are nearly level"}, "standard_errors": {}, "definitions": {"valence_offset_eV": "The film's valence edge less the substrate's.", "conduction_offset_eV": "The film's conduction edge less the substrate's.", "work_of_separation_J_per_m2": "The energy to part the interface into two relaxed slabs, with the film still strained.", "shortest_distance_across_A": "The shortest distance between an atom of the substrate and one of the film.", "interface_dipole_eV": "How far joining raises the film's levels against the substrate's, from where a common vacuum level puts them."}, "search": ["the learned potential PET-MAD, with D3's dispersion, relaxed 32 placings, and has a work of separation of 0.28 J/m² for this one", "MoS₂ ends, before relaxing and in one cell of its face, in S, Mo at 1.6 Å", "InSe ends, before relaxing and in one cell of its face, in Se, In at 1.3 Å"], "other_endings": [], "bonding": "shortest distance across 3.47 Å (Se–S, the film's atom first); contacts within 1.17 times their covalent radii and 0.7 Å of both atoms' shortest: none", "structure": {"cell_A": [[-1.589, 8.256, 0.0], [-6.355, -5.504, 0.0], [0.0, 0.0, 69.12]], "symbols": "S Mo S S Mo S S Mo S S Mo S S Mo S S Mo S S Mo S S Mo S S Mo S S Mo S S Mo S S Mo S S Mo S S Mo S S Mo S S Mo S S Mo S S Mo S S Mo S S Mo S S Mo S S Mo S S Mo S S Mo S S Mo S S Mo S S Mo S S Mo S Se In In Se Se In In Se Se In In Se Se In In Se Se In In Se Se In In Se Se In In Se Se In In Se Se In In Se Se In In Se Se In In Se Se In In Se Se In In Se Se In In Se Se In In Se Se In In Se", "substrate_atoms": 84, "positions_from_the_learned_potential_A": [[-3.18, -1.83, 7.27], [-3.18, 0.01, 8.83], [-3.18, -1.82, 10.38], [-4.77, -2.75, 13.42], [-4.77, -0.92, 14.97], [-4.77, -2.75, 16.52], [-4.77, -0.92, 19.62], [-3.18, -1.83, 21.17], [-4.77, -0.92, 22.73], [-3.17, -1.84, 25.76], [-3.17, -0.01, 27.31], [-3.18, -1.84, 28.87], [-4.77, 0.93, 7.27], [-4.77, 2.76, 8.83], [-4.77, 0.93, 10.38], [-6.36, 0.0, 13.42], [-6.36, 1.83, 14.97], [-6.36, 0.0, 16.52], [-6.36, 1.83, 19.62], [-4.77, 0.92, 21.17], [-6.36, 1.83, 22.73], [-4.76, 0.91, 25.76], [-4.76, 2.74, 27.31], [-4.76, 0.91, 28.88], [-1.59, 0.93, 7.27], [-1.59, 2.76, 8.83], [-1.59, 0.93, 10.38], [-3.18, 0.0, 13.42], [-3.18, 1.83, 14.97], [-3.18, 0.0, 16.52], [-3.18, 1.83, 19.62], [-1.59, 0.92, 21.17], [-3.18, 1.83, 22.73], [-1.59, 0.9, 25.75], [-1.59, 2.74, 27.3], [-1.57, 0.9, 28.86], [-3.18, 3.68, 7.27], [-3.18, 5.51, 8.83], [-3.18, 3.68, 10.38], [-4.77, 2.75, 13.42], [-4.77, 4.59, 14.97], [-4.77, 2.75, 16.52], [-4.77, 4.59, 19.62], [-3.18, 3.67, 21.17], [-4.77, 4.59, 22.73], [-3.18, 3.66, 25.76], [-3.18, 5.49, 27.32], [-3.17, 3.65, 28.87], [-6.36, 3.68, 7.27], [-4.77, -2.74, 8.83], [-6.36, 3.68, 10.38], [-0.0, 0.0, 13.42], [-6.36, -3.67, 14.97], [-7.94, 2.75, 16.52], [-6.36, -3.67, 19.62], [-6.36, 3.67, 21.17], [-6.36, -3.67, 22.73], [-6.35, 3.66, 25.75], [-4.77, -2.76, 27.31], [-6.35, 3.67, 28.86], [-6.36, -1.83, 7.27], [-6.36, 0.01, 8.83], [-6.36, -1.82, 10.38], [-1.59, 2.75, 13.42], [-1.59, 4.59, 14.97], [-1.59, 2.75, 16.52], [-1.59, 4.59, 19.62], [-6.36, -1.83, 21.17], [-1.59, 4.59, 22.73], [-6.35, -1.84, 25.75], [-6.35, -0.01, 27.31], [-6.37, -1.85, 28.86], [-1.59, 6.43, 7.27], [-0.0, 0.01, 8.83], [-1.59, 6.43, 10.38], [-3.18, 5.5, 13.42], [-1.59, -0.92, 14.97], [-3.18, 5.5, 16.52], [-1.59, -0.92, 19.62], [-1.59, 6.42, 21.17], [-1.59, -0.92, 22.73], [-1.59, 6.41, 25.76], [-7.94, 2.74, 27.3], [-1.58, 6.42, 28.87], [-3.94, -3.29, 61.85], [-3.15, -1.0, 60.68], [-3.15, -1.0, 57.88], [-3.95, -3.29, 56.71], [-3.16, 5.42, 53.66], [-3.95, -3.3, 52.5], [-3.95, -3.29, 49.7], [-3.15, 5.42, 48.54], [-3.95, -3.29, 45.49], [-3.15, -1.0, 44.32], [-3.15, -1.0, 41.53], [-3.95, -3.29, 40.36], [-3.16, 5.42, 37.32], [-3.95, -3.3, 36.15], [-3.94, -3.31, 33.34], [-3.15, 5.42, 32.17], [-4.74, 0.84, 61.85], [-3.94, 3.13, 60.68], [-3.95, 3.13, 57.88], [-4.74, 0.84, 56.71], [-2.36, 1.29, 53.66], [-4.74, 0.83, 52.5], [-4.74, 0.84, 49.7], [-2.36, 1.3, 48.54], [-4.74, 0.83, 45.49], [-3.95, 3.13, 44.32], [-3.95, 3.13, 41.53], [-4.74, 0.84, 40.36], [-2.36, 1.29, 37.32], [-4.74, 0.83, 36.16], [-4.74, 0.83, 33.37], [-2.38, 1.31, 32.21], [-0.77, -0.54, 61.85], [-6.33, -3.75, 60.68], [-6.33, -3.75, 57.88], [-0.77, -0.54, 56.71], [-6.33, 2.67, 53.66], [-0.77, -0.54, 52.5], [-0.77, -0.54, 49.7], [-6.33, 2.67, 48.54], [-0.77, -0.54, 45.49], [-6.33, -3.75, 44.32], [-6.33, -3.75, 41.53], [-0.77, -0.54, 40.36], [-6.33, 2.67, 37.32], [-0.77, -0.55, 36.15], [-0.78, -0.54, 33.34], [-6.33, 2.65, 32.2], [-1.56, 3.59, 61.85], [-7.12, 0.38, 60.68], [-7.12, 0.38, 57.88], [-1.56, 3.59, 56.71], [-5.54, -1.46, 53.66], [-1.57, 3.58, 52.5], [-1.56, 3.59, 49.7], [-5.53, -1.46, 48.54], [-1.57, 3.59, 45.49], [-7.13, 0.37, 44.32], [-7.12, 0.38, 41.53], [-1.56, 3.59, 40.36], [-5.54, -1.46, 37.32], [-1.57, 3.59, 36.15], [-1.56, 3.6, 33.34], [-5.51, -1.45, 32.2]], "relaxed_positions_A": [[-3.18, -1.83, 7.27], [-3.18, 0.01, 8.83], [-3.18, -1.82, 10.38], [-4.77, -2.75, 13.42], [-4.77, -0.92, 14.97], [-4.77, -2.75, 16.52], [-4.77, -0.92, 19.62], [-3.18, -1.83, 21.17], [-4.77, -0.92, 22.73], [-3.17, -1.84, 25.76], [-3.17, -0.01, 27.31], [-3.18, -1.84, 28.87], [-4.77, 0.93, 7.27], [-4.77, 2.76, 8.83], [-4.77, 0.93, 10.38], [-6.36, 0.0, 13.42], [-6.36, 1.83, 14.97], [-6.36, 0.0, 16.52], [-6.36, 1.83, 19.62], [-4.77, 0.92, 21.17], [-6.36, 1.83, 22.73], [-4.76, 0.91, 25.76], [-4.76, 2.74, 27.31], [-4.76, 0.91, 28.88], [-1.59, 0.93, 7.27], [-1.59, 2.76, 8.83], [-1.59, 0.93, 10.38], [-3.18, 0.0, 13.42], [-3.18, 1.83, 14.97], [-3.18, 0.0, 16.52], [-3.18, 1.83, 19.62], [-1.59, 0.92, 21.17], [-3.18, 1.83, 22.73], [-1.59, 0.9, 25.75], [-1.59, 2.74, 27.3], [-1.57, 0.9, 28.86], [-3.18, 3.68, 7.27], [-3.18, 5.51, 8.83], [-3.18, 3.68, 10.38], [-4.77, 2.75, 13.42], [-4.77, 4.59, 14.97], [-4.77, 2.75, 16.52], [-4.77, 4.59, 19.62], [-3.18, 3.67, 21.17], [-4.77, 4.59, 22.73], [-3.18, 3.66, 25.76], [-3.18, 5.49, 27.32], [-3.17, 3.65, 28.87], [-6.36, 3.68, 7.27], [-4.77, -2.74, 8.83], [-6.36, 3.68, 10.38], [0.0, 0.0, 13.42], [-6.36, -3.67, 14.97], [-7.94, 2.75, 16.52], [-6.36, -3.67, 19.62], [-6.36, 3.67, 21.17], [-6.36, -3.67, 22.73], [-6.35, 3.66, 25.75], [-4.77, -2.76, 27.31], [-6.35, 3.67, 28.86], [-6.36, -1.83, 7.27], [-6.36, 0.01, 8.83], [-6.36, -1.82, 10.38], [-1.59, 2.75, 13.42], [-1.59, 4.59, 14.97], [-1.59, 2.75, 16.52], [-1.59, 4.59, 19.62], [-6.36, -1.83, 21.17], [-1.59, 4.59, 22.73], [-6.35, -1.84, 25.75], [-6.35, -0.01, 27.31], [-6.37, -1.85, 28.86], [-1.59, 6.43, 7.27], [-0.0, 0.01, 8.83], [-1.59, 6.43, 10.38], [-3.18, 5.5, 13.42], [-1.59, -0.92, 14.97], [-3.18, 5.5, 16.52], [-1.59, -0.92, 19.62], [-1.59, 6.42, 21.17], [-1.59, -0.92, 22.73], [-1.59, 6.41, 25.76], [-7.94, 2.74, 27.3], [-1.58, 6.42, 28.87], [-3.94, -3.29, 61.85], [-3.15, -1.0, 60.68], [-3.15, -1.0, 57.88], [-3.95, -3.29, 56.71], [-3.16, 5.42, 53.66], [-3.95, -3.3, 52.5], [-3.95, -3.29, 49.7], [-3.15, 5.42, 48.54], [-3.95, -3.29, 45.49], [-3.15, -1.0, 44.32], [-3.15, -1.0, 41.53], [-3.95, -3.29, 40.36], [-3.16, 5.42, 37.32], [-3.95, -3.3, 36.15], [-3.94, -3.31, 33.34], [-3.15, 5.42, 32.17], [-4.74, 0.84, 61.85], [-3.94, 3.13, 60.68], [-3.95, 3.13, 57.88], [-4.74, 0.84, 56.71], [-2.36, 1.29, 53.66], [-4.74, 0.83, 52.5], [-4.74, 0.84, 49.7], [-2.36, 1.3, 48.54], [-4.74, 0.83, 45.49], [-3.95, 3.13, 44.32], [-3.95, 3.13, 41.53], [-4.74, 0.84, 40.36], [-2.36, 1.29, 37.32], [-4.74, 0.83, 36.16], [-4.74, 0.83, 33.37], [-2.38, 1.31, 32.21], [-0.77, -0.54, 61.85], [-6.33, -3.75, 60.68], [-6.33, -3.75, 57.88], [-0.77, -0.54, 56.71], [-6.33, 2.67, 53.66], [-0.77, -0.54, 52.5], [-0.77, -0.54, 49.7], [-6.33, 2.67, 48.54], [-0.77, -0.54, 45.49], [-6.33, -3.75, 44.32], [-6.33, -3.75, 41.53], [-0.77, -0.54, 40.36], [-6.33, 2.67, 37.32], [-0.77, -0.55, 36.15], [-0.78, -0.54, 33.34], [-6.33, 2.65, 32.2], [-1.56, 3.59, 61.85], [-7.12, 0.38, 60.68], [-7.12, 0.38, 57.88], [-1.56, 3.59, 56.71], [-5.54, -1.46, 53.66], [-1.57, 3.58, 52.5], [-1.56, 3.59, 49.7], [-5.53, -1.46, 48.54], [-1.57, 3.59, 45.49], [-7.13, 0.37, 44.32], [-7.12, 0.38, 41.53], [-1.56, 3.59, 40.36], [-5.54, -1.46, 37.32], [-1.57, 3.59, 36.15], [-1.56, 3.6, 33.34], [-5.51, -1.45, 32.2]], "largest_force_eV_per_A": 0.072}, "run_times": ["structure search with the learned potential PET-MAD and D3 (148 atoms): 306 s on 16 vCPUs (AMD EPYC).", "r²SCAN+rVV10 potentials and edges of a bulk crystal in our DFT code, 2 runs (3 to 8 atoms): 7 to 9 s each on 16 vCPUs (AMD EPYC).", "HSE06 band edges of a bulk crystal in our DFT code, 2 runs (3 to 8 atoms): 10 to 17 s each on 16 vCPUs (AMD EPYC).", "r²SCAN+rVV10 relaxation of a slab in our DFT code, 3 runs (64 to 148 atoms): 43 to 110 s each on 16 vCPUs (AMD EPYC, Intel Xeon).", "r²SCAN+rVV10 single point of a slab in our DFT code (148 atoms): 169 s on 60 vCPUs (AMD EPYC).", "r²SCAN+rVV10 single point of a slab in our DFT code, 2 runs (64 to 84 atoms): 38 to 81 s each on 16 vCPUs (AMD EPYC)."]}